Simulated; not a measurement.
{"formula": "MnAs2S4", "space_group": "C2/m", "property": "magnetic ground state among collinear orders", "method": {"name": "r²SCAN+rVV10", "program": "dft", "known_error": "On insulators without a U in our tests, it told rightly whether a magnet has a net moment or is an antiferromagnet in 124 of 135, missed measured ordered moments by 0.4 μB on average, and gave an order to 9 of 22 that really have none. Its competing phases and elements may have used one too. Put on one zero, their energies agreed within 0.13 meV per atom in nine of ten, but about one magnetic run in fifty ended in another state."}, "notes": ["The moments are spins alone, and a site's is that within a sphere whose radius is about 0.4 of its atom's shortest bond.", "A label such as Mn1 counts that element's sites, in the structure's order.", "Without a U, the gap in r²SCAN+rVV10 of a compound with moments on an open d shell can be several times too narrow."], "caution": "Some of these results are doubtful; see the notes after them.", "values": {"magnetic_order": "antiferromagnetic", "kind_of_order_is_decided_in_this_method": true, "net_moment_μB_per_formula_unit": 0.0, "site_moments_μB": {"Mn1": [4.27, -4.27], "Mn2": [4.28, -4.28]}, "list_of_orders": [{"order": "the ground state's order (spins opposed in none of the Mn1–Mn1 pairs at 3.57 Å, none of the Mn2–Mn2 pairs at 3.57 Å, all of the Mn1–Mn1 pairs at 6.61 Å and none of the Mn1–Mn2 pairs at 7.26 Å)", "energy_meV_per_magnetic_atom": -15.4}, {"order": "spins opposed in none of the Mn1–Mn1 pairs at 3.57 Å, none of the Mn2–Mn2 pairs at 3.57 Å, all of the Mn1–Mn1 pairs at 6.61 Å and half of the Mn1–Mn2 pairs at 7.26 Å", "energy_meV_per_magnetic_atom": -15.2}, {"order": "spins opposed in none of the Mn1–Mn1 pairs at 3.57 Å, none of the Mn2–Mn2 pairs at 3.57 Å, all of the Mn1–Mn1 pairs at 6.61 Å and all of the Mn1–Mn2 pairs at 7.26 Å", "energy_meV_per_magnetic_atom": -15.2}, {"order": "spins opposed in all of the Mn1–Mn1 pairs at 3.57 Å, none of the Mn2–Mn2 pairs at 3.57 Å, half of the Mn1–Mn1 pairs at 6.61 Å and half of the Mn1–Mn2 pairs at 7.26 Å", "energy_meV_per_magnetic_atom": -14.6}, {"order": "parallel spins", "energy_meV_per_magnetic_atom": 0}]}, "structure": {"cell": {"a": 12.737, "b": 3.573, "c": 14.489, "beta": 115.61}, "sites": [["Mn", "2a", 0, 0, 0], ["Mn", "2c", 0, 0, 0.5], ["As", "4i", 0.2435, 0, 0.3805], ["As", "4i", 0.3643, 0, 0.1247], ["S", "4i", 0.0043, 0, 0.1768], ["S", "4i", 0.1746, 0, 0.6783], ["S", "4i", 0.3426, 0, 0.9613], ["S", "4i", 0.3866, 0, 0.5433]], "relaxed_in": "r²SCAN+rVV10", "starting_structure": "a guess, made by putting other elements into a known structure and scaling its cell"}, "ground_state": {"method": "r²SCAN+rVV10", "program": "dft", "energy_above_hull_meV_per_atom": 30}, "notes_on_the_results": {"notes": ["By their coarse meshes of k-points, the list's energies can be several meV off.", "Spins are parallel out to 3.57 Å, and opposed in all of the Mn1–Mn1 pairs at 6.61 Å and in all of the Mn2–Mn2 pairs at 6.61 Å. The spins form alternating (100) layers, 5.7 Å apart.", "This is the lowest state found from 12 collinear starts. The list's distances and energies, per Mn, are from rougher runs with fewer k-points, on the structure relaxed from parallel spins. With the two compared states relaxed and with the full k-points, this state lies 16.2 meV per Mn below parallel spins. The list leaves out further states, from −14.7 up."]}}